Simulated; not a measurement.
{"formula": "Hf3PdPt12", "space_group": "P4/mmm", "property": "orbital make-up of the electronic states", "method": {"name": "r²SCAN, with Löwdin's projections of the states", "program": "our DFT code", "known_error": "In our tests on 61 crystals, our DFT code and VASP agreed within 0.05 eV on a centre and 1 point on a share nine times in ten, but another choice of orbitals often changes a share by 10 to 60% of itself, and typically moves a centre by 0.1 eV, or by 0.3 for an early metal's d and 0.7 for a metal's p."}, "notes": ["Our DFT code projects the states on free atoms' orbitals, made orthogonal by Löwdin's method, and our own script averages over energy, so counts and shares are approximate.", "A shell's centre is the mean energy of the middle 80% of its filled states, over all its element's atoms, and its marks are the means around their 10% and 90% points. Its count includes its share of the bonds, so a formally empty shell has one too.", "Energies are from the Fermi level, and states are counted down to −12 eV, or −17 for Hf 5d. A shell may have gaps between its marks, so its centre is a mean and needn't be a level. Weight in a distant band can pull a mark far out, and the centre too.", "Densities of states are of both spins, and are converged to about 5%, except beside narrow peaks and in dips. Those at the Fermi level are averaged over about 0.1 eV, so beside a steep edge they take in its tail.", "The rest of the states lies in shells that aren't named, such as most elements' outer s, or in no orbital, as between the atoms. Most metals' empty p shells aren't projected on, so their neighbours' counts and shares take in part of that weight.", "These states are calculated without spin–orbit coupling, which would split Hf 5d and Pt 5d."], "values": {"filled_shells": {"Hf 5d": {"electrons_per_atom": 2.9, "centre_eV": -3.98, "lower_mark_eV": -6.5, "upper_mark_eV": -1.2}, "Pd 4d": {"electrons_per_atom": 9.3, "centre_eV": -2.39, "lower_mark_eV": -5.1, "upper_mark_eV": -0.5}, "Pt 5d": {"electrons_per_atom": 8.9, "centre_eV": -3.6, "lower_mark_eV": -6.0, "upper_mark_eV": -1.1}}, "states_at_the_fermi_level_per_eV_per_atom": 0.63, "mean_states_per_eV_per_atom_in_ranges_from_the_fermi_level": {"−1.5 to 0 eV": 0.85, "−0.3 to 0 eV": 0.79, "0 to 0.3 eV": 0.46, "0 to 1.5 eV": 0.27}, "shares_at_the_fermi_level_percent": {"Pt 5d": 72, "Pd 4d": 12, "Hf 5d": 6, "the rest": 10}, "states_at_the_fermi_level_per_eV_per_atom_of_its_element": {"Hf 5d": 0.2, "Pd 4d": 1.17, "Pt 5d": 0.61}}, "structure": {"cell": {"a": 3.984, "c": 15.996}, "sites": [["Hf", "1a", 0, 0, 0], ["Hf", "2g", 0, 0, 0.2554], ["Pd", "1b", 0, 0, 0.5], ["Pt", "1c", 0.5, 0.5, 0], ["Pt", "1d", 0.5, 0.5, 0.5], ["Pt", "2h", 0.5, 0.5, 0.2495], ["Pt", "4i", 0, 0.5, 0.1251], ["Pt", "4i", 0, 0.5, 0.3744]], "relaxed_in": "r²SCAN", "starting_structure": "a guess, made by putting other elements into another crystal's structure, and relaxing or resizing it with learned potentials"}, "ground_state": {"method": "r²SCAN", "program": "our DFT code", "energy_above_hull_meV_per_atom": 3, "magnetic_order": "none"}, "notes_on_the_results": {"notes": ["Within 1.5 eV of the Fermi level the density of states, per eV and atom and averaged over about 0.1 eV, is highest (1.05) at the lower end of that range. Within 1.5 eV of the Fermi level it is lowest (0.075) at +1.00 eV."]}, "run_times": {"this_property": ["Our DFT code, r²SCAN single point with density of states (16 atoms, 243 k-points, 1,445-point k-mesh for the density of states): 75 s on 16 vCPUs (Intel Xeon)."]}}